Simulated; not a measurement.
{"formula": "BaCu4Te3", "space_group": "Cmcm", "property": "elastic stiffness", "method": {"name": "r²SCAN, from the stresses under small strains with the atoms relaxed, at 0 K", "program": "dft", "known_error": "In our tests of r²SCAN on semiconductors and insulators without moments, the bulk modulus was typically 6% from the measured one (167 crystals), and the shear modulus 4%, mostly too high (57). The strained cells have tetrahedra with Blöchl's correction."}, "notes": ["The values leave out spin–orbit coupling.", "The remaining notes are on the crystal's structure and ground state.", "r²SCAN puts Cu's and Ag's filled d levels too high, so such a compound's gap is typically 0.6 to 1.1 eV too narrow, and can close."], "caution": "Some of these results are doubtful; see the notes after them.", "structure": {"cell": {"a": 4.367, "b": 15.91, "c": 10.908}, "sites": [["Ba", "4c", 0, 0.2403, 0.25], ["Cu", "8f", 0, 0.0191, 0.114], ["Cu", "8f", 0, 0.441, 0.086], ["Te", "4c", 0, 0.5617, 0.25], ["Te", "8f", 0, 0.1456, 0.5512]], "relaxed_in": "r²SCAN", "starting_structure": "a guess, made by putting other elements into another crystal's structure, and relaxing or resizing it with learned potentials"}, "values": {"bulk_modulus_GPa": null, "shear_modulus_GPa": null, "young_modulus_GPa": null, "poisson_ratio": null, "elastically_stable": null, "elastic_constants_GPa": null, "density_g_per_cm3": 6.79}, "ground_state": {"method": "r²SCAN", "program": "dft", "energy_above_hull_meV_per_atom": 25, "magnetic_order": "none"}, "notes_on_the_results": {"notes": ["Two cells with opposite strains lie on average 1.48 meV per atom lower than they would if their stress were linear in the strain, so the stresses give no reliable elastic constants. That happens where a strain of 1 to 3% tips the atoms towards another arrangement.", "A linear fit to the stresses all the same gives, in GPa, C₁₁ = 116, C₁₂ = 31.6, C₁₃ = 30.4, C₂₂ = 70.2, C₂₃ = 36.1, C₃₃ = 57.1, C₄₄ = 25.7, C₅₅ = 3.4, C₆₆ = 11.5 (atoms relaxed under strains of about 2%, x along a and y in the plane of a and b). Hill's mean of those gives a bulk modulus of 47.4 GPa and a shear modulus of 13.7 GPa. These numbers may be far off, and don't count as results."]}, "run_times": {"this_property": ["r²SCAN relaxation in a fixed cell for the elastic constants, 7 runs (16 atoms, 1,014 k-points): from 1.7 min (6 steps) to 4.3 min (9 steps) on 16 vCPUs (Intel Xeon), summing to 16 min.", "r²SCAN single point for the elastic constants (16 atoms, 1,014 k-points): 56 s on 16 vCPUs (Intel Xeon).", "Together these used 4.5 vCPU-hours."]}}